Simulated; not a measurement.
{"title": "Ordered monolayers of R–SH (R = benzyl) on bare W(110)", "method": "Plane-wave PAW DFT in VASP 6.6.1, at 0 K with no vibrations. rev-vdW-DF2 relaxed the structures, and r²SCAN+rVV10, optB88-vdW and BEEF-vdW are single points on those. The three vdW-DFs use VASP's recommended PAW datasets at 500 eV, and r²SCAN+rVV10 harder ones at 600 eV. The single points have real-space projectors, a dipole correction and on a metal a finer mesh of k-points than the relaxations. Smearing is Gaussian, of 0.15 eV on a metal and otherwise 0.03, and energies are extrapolated to none. At each density, rigid molecules with extended chains were packed from random starts, the learned potential PET-MAD-S with D3 relaxed and varied the best of those, and DFT relaxed the lowest few. The free molecule is the lowest of up to four conformers, with its chain extended. Further searches started with a ring lying flat on the face, and at each density also with an upright molecule beside it. That one had to stay bound to the face.", "known_errors": "This kind of calculation missed our marks against measured monolayers, each of which was compared at its measured density, or else at the one with the lowest energy per molecule. For 33 layers the change of work function was off by 0.5 to 0.6 eV (69 to 87%, by the functional), mostly too negative, which is about as poor as guessing one value. Only 8 of those were measured from a clean face, and there rev-vdW-DF2 was off by 0.4 eV (56%). The tilts of 22 were off by 23° (109%), mostly too large. The thicknesses of 13 were off by 18%, and the densities of 18 by 19%, both mostly too small. The energies are unchecked. A second, harder search of 55 random layers found a packing over 0.1 eV lower for 3 of them, by up to 0.3 eV (16%). It moved their changes of work function, which depend strongly on the packing, by about 0.14 eV (12%) on average, and by up to 1.6 eV. Finer k-points moved 16 layers' energies by at most 0.02 eV (0.3% on average). The layer is a perfect crystal with at most three molecules in its cell, on a flat face. So small a cell can space the heads unevenly, which overstates a layer's crowding. A real layer has disordered chains, domains and pinholes, and may rebuild the face, as thiolates do on Cu, Ag and Au by binding adatoms. The search started from the stated form of the head, with acidic protons free to move, so another form may be lower. No barrier to forming the layer, or to its falling apart, was calculated. The energies leave out the entropy that a gas loses on binding, and any solvent, so they don't by themselves say which density forms. ", "face": {"name": "bare W(110)", "made": "The slab was cut from the bulk crystal, with 4 atomic layers. The lowest 2 are held at the bulk's places. It keeps the lattice constants of r²SCAN+rVV10, and was relaxed again in each layer's own cell."}, "molecule": {"formula": "C₇H₈S", "smiles": "SCc1ccccc1", "R": "benzyl"}, "equation": "R–SH → RS* + ½ H₂", "notation": "* marks what is on the face, and a negative energy is downhill from the clean face and the gas. A tilt is from the face's normal, and the thickness runs from the clean face's highest atom to each molecule's highest, both other than H, and is averaged over the cell's molecules. The change of work function is that of the vacuum level over the face, against that under the slab.", "layers": [{"molecules_per_nm²": 4.72, "area_per_molecule_Å²": 21.2, "molecules_in_the_cell": 2, "k_points": "5×8", "energy_of_the_equation_per_molecule_eV": {"rev-vdW-DF2": -2.79, "r²SCAN+rVV10": -2.95, "optB88-vdW": -2.88, "BEEF-vdW": -2.3}, "energy_per_area_in_rev-vdW-DF2_eV_per_nm²": -13.2, "change_of_work_function_eV": {"rev-vdW-DF2": -1.6, "r²SCAN+rVV10": -1.69, "optB88-vdW": -1.55, "BEEF-vdW": -1.49}, "work_function_of_the_clean_slab_eV": {"rev-vdW-DF2": 5.09, "r²SCAN+rVV10": 5.02, "optB88-vdW": 5.06, "BEEF-vdW": 5.06}, "tilt_of_each_tail_degrees": [29, 29], "thickness_Å": 7.0, "each_molecule's_bonds_to_the_face_Å": ["S–W 2.45, S–W 2.48", "S–W 2.48, S–W 2.48, S–W 2.49"], "packings_relaxed_with_the_potential": 78, "DFT's_other_packings_above_it_eV_per_molecule": [0.05, 0.08]}, {"molecules_per_nm²": 4.04, "area_per_molecule_Å²": 24.7, "molecules_in_the_cell": 2, "k_points": "4×9", "energy_of_the_equation_per_molecule_eV": {"rev-vdW-DF2": -2.85, "r²SCAN+rVV10": -3.03, "optB88-vdW": -2.79, "BEEF-vdW": -2.07}, "energy_per_area_in_rev-vdW-DF2_eV_per_nm²": -11.5, "change_of_work_function_eV": {"rev-vdW-DF2": -1.47, "r²SCAN+rVV10": -1.57, "optB88-vdW": -1.42, "BEEF-vdW": -1.35}, "work_function_of_the_clean_slab_eV": {"rev-vdW-DF2": 5.08, "r²SCAN+rVV10": 5.02, "optB88-vdW": 5.07, "BEEF-vdW": 5.07}, "tilt_of_each_tail_degrees": [95, 34], "thickness_Å": 5.5, "each_molecule's_bonds_to_the_face_Å": ["C–W 2.26, C–W 2.32, S–W 2.41, C–W 2.46, C–W 2.49, S–W 2.51, S–W 3.16", "S–W 2.44, S–W 2.47, S–W 2.72"], "packings_relaxed_with_the_potential": 78, "DFT's_other_packings_above_it_eV_per_molecule": [0.04, 0.04, 0.06], "doubts": ["Some of these results are doubtful; see the notes after them."], "notes_on_the_results": {"doubts": ["A ring has leant over, and binds the metal through its own carbons, so its values are unlike an upright layer's, which in BEEF-vdW is often the lower."]}}, {"molecules_per_nm²": 3.54, "area_per_molecule_Å²": 28.3, "molecules_in_the_cell": 2, "k_points": "5×7", "energy_of_the_equation_per_molecule_eV": {"rev-vdW-DF2": -3.27, "r²SCAN+rVV10": -3.51, "optB88-vdW": -3.11, "BEEF-vdW": -2.4}, "energy_per_area_in_rev-vdW-DF2_eV_per_nm²": -11.6, "change_of_work_function_eV": {"rev-vdW-DF2": -1.65, "r²SCAN+rVV10": -1.8, "optB88-vdW": -1.59, "BEEF-vdW": -1.53}, "work_function_of_the_clean_slab_eV": {"rev-vdW-DF2": 5.08, "r²SCAN+rVV10": 5.01, "optB88-vdW": 5.06, "BEEF-vdW": 5.05}, "tilt_of_each_tail_degrees": [101, 57], "thickness_Å": 4.5, "each_molecule's_bonds_to_the_face_Å": ["C–W 2.22, C–W 2.22, C–W 2.37, S–W 2.44, C–W 2.47, C–W 2.47, C–W 2.50, S–W 2.52, C–W 2.54, C–W 2.54, C–W 2.63, C–W 2.64, S–W 2.85", "S–W 2.42, S–W 2.45, S–W 2.48"], "packings_relaxed_with_the_potential": 71, "doubts": ["Some of these results are doubtful; see the notes after them."], "notes_on_the_results": {"doubts": ["A ring has leant over, and binds the metal through its own carbons, so its values are unlike an upright layer's, which in BEEF-vdW is often the lower."]}}], "between_the_densities": {"molecules_per_nm²_with_the_lowest_energy_per_molecule": {"rev-vdW-DF2": 3.54, "r²SCAN+rVV10": 3.54, "optB88-vdW": 3.54, "BEEF-vdW": 3.54}, "one_density_is_within_0.05_eV_of_the_lowest_in_every_method": true, "energy_of_each_added_molecule_eV": {"from 3.54 to 4.04 per nm²": {"rev-vdW-DF2": 0.1, "r²SCAN+rVV10": 0.3, "optB88-vdW": -0.6, "BEEF-vdW": 0.3}, "from 4.04 to 4.72 per nm²": {"rev-vdW-DF2": -2.4, "r²SCAN+rVV10": -2.5, "optB88-vdW": -3.4, "BEEF-vdW": -3.7}}, "note": "An added molecule's energy is a small difference between two layers, which magnifies their errors several times."}, "structure_of_one_layer": {"molecules_per_nm²": 4.72, "cell_Å": [[0.0, 7.744, 0.0], [-5.476, 0.0, 0.0], [0.0, 0.0, 30.0]], "atoms_Å": ["W -1.83 1.29 1.00 held", "W -0.91 2.58 3.24 held", "W 0.01 3.86 5.47", "W -4.56 5.16 7.70", "W -2.74 3.87 1.00 held", "W -1.83 5.16 3.24 held", "W -0.91 6.45 5.49", "W -0.05 0.02 7.68", "W -3.65 6.45 1.00 held", "W -2.74 0.00 3.24 held", "W -1.83 1.30 5.49", "W -0.87 2.55 7.73", "W -4.56 1.29 1.00 held", "W -3.65 2.58 3.24 held", "W -2.74 3.87 5.50", "W -1.79 5.16 7.63", "W 0.00 3.87 1.00 held", "W -4.56 5.16 3.24 held", "W -3.65 6.45 5.48", "W -2.73 -0.03 7.68", "W -0.91 6.45 1.00 held", "W 0.00 0.00 3.24 held", "W -4.57 1.29 5.49", "W -3.67 2.64 7.73", "S -2.24 2.58 9.76", "C -2.13 4.18 10.74", "C -1.45 3.92 12.05", "C -0.20 3.28 12.11", "C 0.38 2.97 13.34", "C -0.26 3.33 14.53", "C -1.49 3.99 14.48", "C -2.08 4.28 13.25", "H -3.15 4.57 10.89", "H -1.56 4.91 10.12", "H 0.31 3.01 11.18", "H 1.34 2.46 13.38", "H 0.20 3.08 15.49", "H -2.00 4.28 15.40", "H -3.04 4.80 13.21", "S -4.14 -0.93 9.51", "C -5.05 -0.27 11.05", "C -4.28 -0.37 12.32", "C -3.04 0.27 12.48", "C -2.41 0.30 13.72", "C -3.00 -0.32 14.83", "C -4.21 -1.00 14.67", "C -4.84 -1.03 13.42", "H -6.00 -0.83 11.08", "H -5.26 0.78 10.77", "H -2.59 0.79 11.63", "H -1.46 0.83 13.84", "H -2.51 -0.28 15.80", "H -4.68 -1.50 15.52", "H -5.79 -1.56 13.31"]}, "run_times": ["rev-vdW-DF2 relaxation of a molecule in VASP, with the learned potential PET-MAD-S choosing the steps, 2 runs (16 atoms): 227 to 473 s each on 32 vCPUs (AMD EPYC).", "single points of a molecule in VASP, in rev-vdW-DF2, optB88-vdW, BEEF-vdW (16 atoms): 255 s on 32 vCPUs (AMD EPYC).", "single points of a molecule in VASP, in r²SCAN+rVV10 (16 atoms): 181 s on 32 vCPUs (AMD EPYC).", "rev-vdW-DF2 relaxation of a molecule in VASP, with the learned potential PET-MAD-S choosing the steps (2 atoms): 160 s on 8 vCPUs (AMD EPYC).", "single points of a molecule in VASP, in rev-vdW-DF2, optB88-vdW, BEEF-vdW (2 atoms): 206 s on 8 vCPUs (AMD EPYC).", "single points of a molecule in VASP, in r²SCAN+rVV10 (2 atoms): 183 s on 8 vCPUs (AMD EPYC).", "search over packings with the learned potential PET-MAD-S and D3, 5 runs (54 to 62 atoms): 314 to 710 s each on 32 vCPUs (AMD EPYC, Intel Xeon).", "rev-vdW-DF2 relaxation in VASP, with the learned potential PET-MAD-S choosing the steps, 8 runs (54 to 62 atoms): 615 to 2,493 s each on 32 vCPUs (AMD EPYC, Intel Xeon).", "rev-vdW-DF2 relaxation in VASP, with the learned potential PET-MAD-S choosing the steps, 13 runs (16 to 32 atoms): 902 to 3,825 s each on 16 vCPUs (AMD EPYC, Intel Xeon).", "single points in VASP, in rev-vdW-DF2, optB88-vdW, BEEF-vdW, 5 runs (54 to 62 atoms): 1,427 to 3,043 s each on 32 vCPUs (AMD EPYC).", "single points in VASP, in rev-vdW-DF2, optB88-vdW, BEEF-vdW, 5 runs (24 to 32 atoms): 2,099 to 3,292 s each on 16 vCPUs (AMD EPYC).", "single points in VASP, in r²SCAN+rVV10, 6 runs (24 to 62 atoms): 3,436 to 9,086 s each on 32 vCPUs (AMD EPYC).", "single points in VASP, in rev-vdW-DF2, with spin, 3 runs (54 to 62 atoms): 602 to 1,132 s each on 32 vCPUs (AMD EPYC).", "search over packings with the learned potential PET-MAD-S and D3, 2 runs (31 atoms): 210 to 247 s each on 16 vCPUs (AMD EPYC)."]}